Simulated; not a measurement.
{"property": "how strain changes a point defect's energies", "host": "bixbyite Y2O3", "formula": "Y2O3", "defect": "Al on a site of Y paired with Hf on a site of Y", "symbol": "Al_Y–Hf_Y", "method": "Plane-wave PAW DFT, in a supercell of 160 sites with one k-point away from Γ, Gaussian smearing of 0.01 eV and no symmetry, at 0 K and without vibrations, dispersion or spin–orbit coupling. Each charge starts from its own lowest site, structure and spin, which a search of many sites, rebonded shapes and random moves had found in r²SCAN and HSE06, without strain and with an older build. HSE06 relaxed the atoms to 0.005 eV/Å without strain, and to 0.01 at each strain of the series. DD-r²SCAN and r²SCAN each moved the atoms again, without strain. Each method has its own lattice and elastic constants, and its cutoff's middle is 510 eV in HSE06, 570 eV in DD-r²SCAN and 570 eV in r²SCAN. DD-r²SCAN is a dielectric-dependent global hybrid on r²SCAN, whose 26.7% of exact exchange is the inverse of r²SCAN's optical permittivity. Each relaxed cell was searched for lower electronic states, with an open shell's net spin held. A strained one starts from the unstrained structure and magnetic order, so another form may come lower under strain. Dipoles come from the stress less the perfect supercell's, averaged over the defect's own symmetry. Charged formation energies have Kumagai and Oba's correction, with r²SCAN's static permittivity and its slope in the strain. Their dipoles take the band edge's own slope, in place of the program's estimated offset.", "known_error": "Against measurements, and as a share of their mean size, HSE06 missed the volumes of 12 dopants in Si, Ge, GaAs and diamond by 20% on average, the pressure shifts of 16 levels in Si, Ge, GaAs and InP by 19%, and the traceless dipoles of 6 defects in Si and diamond by 26%, with every clear sign right. Most of those levels' shifts are largely the band's own. No other host was checked, and so no oxide or nitride.", "definitions": "Strain and stress are positive in tension. The conventional cell's a lies along x and its b in the plane of x and y, and tensors are listed as xx, yy, zz, yz, xz and xy. The elastic dipole is minus the formation energy's slope in the strain, with the atoms' chemical potentials fixed. The relaxation volume is that energy's slope in the pressure, where 1 Å³ is 6.24 meV/GPa. It's the crystal's change of volume at a fixed number of sites. An atom's listed neighbours are only its nearest, and may leave out bonds that are over about a tenth longer. A charged defect's values depend on where its electrons go, and have the Fermi level tied to the valence band's top unless they name the conduction band. Where a strain splits either edge, dipoles and slopes take its mean, while the series takes the highest valence state and the lowest conduction one. Under biaxial strain the crystal is a film on the named plane with a free face, and under uniaxial stress a bar along the named direction with free sides, both by linear elasticity. Slopes are for the printed orientation under each equivalent plane or direction. The series takes at each sign the one that lowers the energy most, as if the defect could turn. Each charge is oriented and turned by itself, so the difference of two charges' printed slopes needn't be a level's. The values hold only for the printed form and its copies under the host's symmetry. Any form on an unlike site or along an unlike bond wasn't strained, though it can lie close in energy and have slopes of the other sign.", "notes": ["By the search it can also take the charge +2, at which it wasn't strained.", "All the methods share a supercell and k-point that needn't have the host's symmetry. Where an unpaired electron has nearly equal orbitals to choose from, that can pick one or turn the dipole.", "In HSE06 the charge 0 has a carrier that is only weakly bound, and spreads over many atoms. Its dipole's shape and axis may follow the supercell and its k-point, so those, its slopes and its series away from pure pressure are unreliable in every method."], "host_crystal": {"space_group": "Ia-3", "a_b_c_Å": {"HSE06": [10.587, 10.587, 10.587], "DD-r²SCAN": [10.566, 10.566, 10.566], "r²SCAN": [10.609, 10.609, 10.609]}, "volume_per_atom_Å3": {"HSE06": 14.83, "DD-r²SCAN": 14.75, "r²SCAN": 14.93}, "bulk_modulus_GPa": {"HSE06": 149, "DD-r²SCAN": 156, "r²SCAN": 149}, "elastic_constants_in_HSE06_GPa": {"C11": 226, "C12": 110, "C44": 76}, "band_gap_eV": {"HSE06": 5.69, "DD-r²SCAN": 6.87, "r²SCAN": 4.67}, "gap_under_pressure_meV_per_GPa": {"HSE06": 28.9, "DD-r²SCAN": 29.2, "r²SCAN": 27.2}, "dipole_to_add_per_unit_charge_for_the_conduction_band_in_HSE06_eV": [4.3, 4.3, 4.3, 0.0, 0.0, 0.0]}, "states": [{"charge": 1, "net_spin_μB": 0, "structure_in_HSE06": {"point_group_within_0.1_Å": "1", "in_words": "One Hf has 6 O at 2.01 to 2.19 Å, and lies on a site of Y, which in the perfect crystal has 6 neighbours at a mean 2.28 Å. One Al has 4 O at 1.81 to 1.91 Å, and lies 0.51 Å from a site of Y, which in the perfect crystal has 6 neighbours at a mean 2.28 Å. The host's other largest moves are O by 0.47 Å, O by 0.47 Å, O by 0.44 Å and O by 0.36 Å.", "nearest_atoms_Å": ["Hf -1.29 -1.55 -0.04", "Al 1.29 1.55 0.04", "O 2.63 2.29 -0.93", "O 0.43 2.55 1.29", "O 2.31 0.23 0.85", "O 0.03 2.11 -1.28", "O -0.01 -0.90 -1.45", "O -0.55 -0.33 1.43", "O -2.62 -0.15 -0.94", "O 0.02 -2.97 0.89", "O -2.27 -2.90 -1.44", "O -2.72 -2.53 1.30"]}, "Bader_charges_and_volumes_in_HSE06": "Hf +2.73 e and 10.3 Å³; Al +2.55 e and 4.2 Å³; the perfect host's O -1.49 e and 16.2 Å³; the perfect host's Y +2.23 e and 12.8 Å³", "elastic_dipole_eV": {"HSE06": [-14.8, -13.9, -16.0, 5.2, -3.5, 6.0], "DD-r²SCAN": [-16.1, -15.2, -17.3, 5.3, -3.6, 6.2], "r²SCAN": [-15.4, -14.4, -16.5, 5.1, -3.5, 5.9]}, "relaxation_volume_Å3": {"HSE06": -16.0, "DD-r²SCAN": -16.7, "r²SCAN": -16.6}, "relaxation_volume_with_the_Fermi_level_at_the_conduction_band_Å3": {"HSE06": -11.4, "DD-r²SCAN": -12.0, "r²SCAN": -12.3}, "slopes_of_the_formation_energy": {"meV_per_%_of_biaxial_strain": {"(0 0 1)": {"HSE06": 130, "DD-r²SCAN": 140, "r²SCAN": 132}, "(0 1 0)": {"HSE06": 171, "DD-r²SCAN": 183, "r²SCAN": 174}, "(1 0 0)": {"HSE06": 154, "DD-r²SCAN": 164, "r²SCAN": 155}}, "meV_per_%_of_strain_under_uniaxial_stress": {"[1 1 0]": {"HSE06": -19, "DD-r²SCAN": -18, "r²SCAN": -17}, "[1 -1 0], [0 1 -1]": {"HSE06": 124, "DD-r²SCAN": 131, "r²SCAN": 123}, "[1 0 -1]": {"HSE06": 27, "DD-r²SCAN": 31, "r²SCAN": 28}, "[1 0 1]": {"HSE06": 111, "DD-r²SCAN": 117, "r²SCAN": 112}, "[0 1 1]": {"HSE06": -1, "DD-r²SCAN": 3, "r²SCAN": 2}}}}, {"charge": 0, "net_spin_μB": 1, "structure_in_HSE06": {"point_group_within_0.04_Å": "1", "in_words": "One Hf has 6 O at 2.00 to 2.20 Å, and lies on a site of Y, which in the perfect crystal has 6 neighbours at a mean 2.28 Å. One Al has 4 O at 1.81 to 1.88 Å, and lies 0.52 Å from a site of Y, which in the perfect crystal has 6 neighbours at a mean 2.28 Å. The host's other largest moves are O by 0.50 Å, O by 0.48 Å, O by 0.45 Å and O by 0.38 Å.", "nearest_atoms_Å": ["Hf -1.30 -1.55 -0.03", "Al 1.30 1.55 0.03", "O 0.43 2.52 1.30", "O 2.65 2.30 -0.92", "O 2.31 0.23 0.85", "O 0.09 2.10 -1.30", "O -0.05 -0.89 -1.45", "O -0.56 -0.35 1.45", "O -2.66 -0.23 -0.89", "O 0.01 -2.98 0.91", "O -2.28 -2.92 -1.44", "O -2.74 -2.54 1.31"]}, "elastic_dipole_eV": {"HSE06": [-12.7, -11.6, -12.9, 4.4, -4.2, 5.4], "DD-r²SCAN": [-14.0, -12.7, -14.1, 4.5, -4.3, 5.6], "r²SCAN": [-13.4, -12.1, -13.5, 4.2, -4.2, 5.3]}, "relaxation_volume_Å3": {"HSE06": -13.3, "DD-r²SCAN": -14.0, "r²SCAN": -14.0}, "slopes_of_the_formation_energy": {"meV_per_%_of_biaxial_strain": {"(0 0 1)": {"HSE06": 117, "DD-r²SCAN": 127, "r²SCAN": 119}, "(0 1 0)": {"HSE06": 143, "DD-r²SCAN": 154, "r²SCAN": 147}, "(1 0 0)": {"HSE06": 120, "DD-r²SCAN": 128, "r²SCAN": 122}}, "meV_per_%_of_strain_under_uniaxial_stress": {"[1 1 0]": {"HSE06": -17, "DD-r²SCAN": -16, "r²SCAN": -15}, "[1 -1 0]": {"HSE06": 111, "DD-r²SCAN": 119, "r²SCAN": 111}, "[1 0 -1]": {"HSE06": 8, "DD-r²SCAN": 11, "r²SCAN": 8}, "[1 0 1]": {"HSE06": 107, "DD-r²SCAN": 114, "r²SCAN": 110}, "[0 1 -1]": {"HSE06": 101, "DD-r²SCAN": 105, "r²SCAN": 100}, "[0 1 1]": {"HSE06": -4, "DD-r²SCAN": -2, "r²SCAN": -1}}}}, {"charge": -1, "net_spin_μB": 0, "structure_in_HSE06": {"point_group_within_0.1_Å": "1", "in_words": "One Hf has 6 O at 1.97 to 2.21 Å, and lies on a site of Y, which in the perfect crystal has 6 neighbours at a mean 2.28 Å. One Al lies between the sites, with 2 O at 1.77 to 1.79 Å. A site of Y, which in the perfect crystal has 6 neighbours at a mean 2.28 Å, is empty, with 2 O at 2.10 to 2.24 Å, 3 O at 2.45 to 2.57 Å and 1 O at 2.86 Å from its middle. The host's other largest moves are O by 0.66 Å and O by 0.33 Å.", "nearest_atoms_Å": ["Hf -1.88 -1.65 0.19", "Al 1.40 0.65 -0.36", "O 2.11 2.22 -0.73", "O 2.00 0.00 1.20", "O -0.73 -1.13 -1.31", "O -1.06 -0.45 1.63", "O -3.21 -0.26 -0.71", "O -0.54 -3.09 1.10", "O -3.30 -2.66 1.51", "O -2.88 -3.03 -1.23", "O -0.85 2.31 -1.42", "O -0.51 2.81 1.70"]}, "Bader_charges_and_volumes_in_HSE06": "Hf +2.71 e and 10.4 Å³; Al +1.20 e and 15.7 Å³", "elastic_dipole_eV": {"HSE06": [2.0, -0.7, -2.9, 4.4, -3.9, 2.0], "DD-r²SCAN": [1.4, -1.2, -3.6, 4.6, -3.9, 2.3], "r²SCAN": [1.1, -1.3, -3.7, 4.4, -3.8, 2.2]}, "relaxation_volume_Å3": {"HSE06": -0.6, "DD-r²SCAN": -1.2, "r²SCAN": -1.4}, "relaxation_volume_with_the_Fermi_level_at_the_conduction_band_Å3": {"HSE06": -5.2, "DD-r²SCAN": -5.8, "r²SCAN": -5.7}, "slopes_of_the_formation_energy": {"meV_per_%_of_biaxial_strain": {"(0 0 1)": {"HSE06": -41, "DD-r²SCAN": -38, "r²SCAN": -35}, "(0 1 0)": {"HSE06": 3, "DD-r²SCAN": 10, "r²SCAN": 12}, "(1 0 0)": {"HSE06": 55, "DD-r²SCAN": 63, "r²SCAN": 61}}, "meV_per_%_of_strain_under_uniaxial_stress": {"[1 1 0]": {"HSE06": -40, "DD-r²SCAN": -43, "r²SCAN": -41}, "[1 -1 0]": {"HSE06": 7, "DD-r²SCAN": 12, "r²SCAN": 13}, "[1 0 -1]": {"HSE06": -45, "DD-r²SCAN": -42, "r²SCAN": -41}, "[1 0 1]": {"HSE06": 47, "DD-r²SCAN": 50, "r²SCAN": 50}, "[0 1 -1]": {"HSE06": 75, "DD-r²SCAN": 80, "r²SCAN": 77}, "[0 1 1]": {"HSE06": -30, "DD-r²SCAN": -29, "r²SCAN": -28}}}}], "levels": [{"transition": "(+1/0)", "above_the_valence_band_eV": {"HSE06": 5.05, "DD-r²SCAN": 5.79, "r²SCAN": 4.24}, "growth_of_its_distance_from_the_valence_band_meV_per_GPa": {"HSE06": 17, "DD-r²SCAN": 17, "r²SCAN": 16}, "growth_of_its_distance_from_the_conduction_band_meV_per_GPa": {"HSE06": 12, "DD-r²SCAN": 12, "r²SCAN": 11}}, {"transition": "(0/-1)", "notes": ["In r²SCAN it lies outside the gap."], "above_the_valence_band_eV": {"HSE06": 5.37, "DD-r²SCAN": 6.36, "r²SCAN": 4.73}, "growth_of_its_distance_from_the_valence_band_meV_per_GPa": {"HSE06": 80, "DD-r²SCAN": 80, "r²SCAN": 79}, "growth_of_its_distance_from_the_conduction_band_meV_per_GPa": {"HSE06": -51, "DD-r²SCAN": -51, "r²SCAN": -51}}], "agreement_of_the_methods": "Each of the defect's volumes and slopes has 3 methods. Of the 33 that aren't close to zero, they agree on every sign, and their range is a median 7% of the largest size. They agree on the order of the charges' volumes.", "series_in_HSE06": {"hydrostatic_pressure": {"volume_change_%": [-1.5, 0.0, 1.5], "pressure_GPa": [2.31, 0.0, -2.16], "band_gap_eV": [5.75, 5.685, 5.621], "charge_+1": {"change_in_formation_energy_meV": [-230, 0, 213], "the_same_at_the_conduction_band_meV": [-165, 0, 149], "mean_distance_from_Hf_to_its_6_nearest_O_Å": [2.11, 2.117, 2.125], "mean_distance_from_Al_to_its_4_nearest_O_Å": [1.846, 1.849, 1.852]}, "charge_0": {"change_in_formation_energy_meV": [-194, 0, 178], "mean_distance_from_Hf_to_its_6_nearest_O_Å": [2.106, 2.113, 2.12], "mean_distance_from_Al_to_its_4_nearest_O_Å": [1.836, 1.84, 1.844]}, "charge_-1": {"change_in_formation_energy_meV": [-16, 0, 2], "mean_distance_from_Hf_to_its_5_nearest_O_Å": [2.09, 2.098, 2.106], "mean_distance_from_Al_to_its_2_nearest_O_Å": [1.777, 1.777, 1.778]}, "(+1/0)_above_the_valence_band_eV": [5.089, 5.052, 5.018], "(0/-1)_above_the_valence_band_eV": [5.551, 5.373, 5.197]}, "biaxial_strain_on_(0 0 1)_unless_another_is_named": {"strain_%": [-2.0, -1.0, 0.0, 1.0, 2.0], "stress_GPa": [-4.82, -2.34, 0.0, 2.22, 4.31], "volume_change_per_unit_strain": 1.02, "band_gap_eV": [5.732, 5.714, 5.685, 5.617, 5.537], "rise_of_the_valence_top_beyond_its_mean_slope_meV": [33, 13, 0, 23, 56], "charge_+1": {"plane": ["(0 1 0)", "(0 1 0)", null, "(0 0 1)", "(0 0 1)"], "change_in_formation_energy_meV": [-329, -162, 0, 145, 286], "the_same_at_the_conduction_band_meV": [-282, -134, 0, 76, 138], "mean_distance_from_Hf_to_its_6_nearest_O_Å": [2.106, 2.112, 2.117, 2.121, 2.124], "mean_distance_from_Al_to_its_4_nearest_O_Å": [1.84, 1.844, 1.849, 1.849, 1.849]}, "charge_0": {"plane": ["(0 1 0)", "(0 1 0)", null, "(0 0 1)", "(0 0 1)"], "change_in_formation_energy_meV": [-296, -145, 0, 114, 222], "mean_distance_from_Hf_to_its_6_nearest_O_Å": [2.102, 2.107, 2.113, 2.117, 2.121], "mean_distance_from_Al_to_its_4_nearest_O_Å": [1.831, 1.836, 1.84, 1.841, 1.842]}, "charge_-1": {"plane": ["(1 0 0)", "(1 0 0)", null, "(0 0 1)", "(0 0 1)"], "change_in_formation_energy_meV": [-146, -69, 0, -68, -157], "mean_distance_from_Hf_to_its_5_nearest_O_Å": [2.086, 2.092, 2.098, 2.1, 2.102], "mean_distance_from_Al_to_its_2_nearest_O_Å": [1.771, 1.774, 1.777, 1.777, 1.777]}, "(+1/0)_above_the_valence_band_eV": [5.086, 5.069, 5.052, 5.022, 4.988], "(0/-1)_above_the_valence_band_eV": [5.522, 5.449, 5.373, 5.191, 4.994]}, "uniaxial_stress_along_[1 1 0]_unless_another_is_named": {"strain_%": [-1.0, 0.0, 1.0], "stress_GPa": [-1.86, 0.0, 1.8], "volume_change_per_unit_strain": 0.41, "band_gap_eV": [5.696, 5.685, 5.658], "rise_of_the_valence_top_beyond_its_mean_slope_meV": [5, 0, 8], "charge_+1": {"direction": ["[0 1 -1]", null, "[1 1 0]"], "change_in_formation_energy_meV": [-120, 0, -16], "the_same_at_the_conduction_band_meV": [-109, 0, -44], "mean_distance_from_Hf_to_its_6_nearest_O_Å": [2.116, 2.117, 2.118], "mean_distance_from_Al_to_its_4_nearest_O_Å": [1.846, 1.849, 1.845]}, "charge_0": {"direction": ["[1 -1 0]", null, "[1 1 0]"], "change_in_formation_energy_meV": [-113, 0, -22], "mean_distance_from_Hf_to_its_6_nearest_O_Å": [2.111, 2.113, 2.114], "mean_distance_from_Al_to_its_4_nearest_O_Å": [1.836, 1.84, 1.838]}, "charge_-1": {"direction": ["[0 1 -1]", null, "[1 0 -1]"], "change_in_formation_energy_meV": [-81, 0, -55], "mean_distance_from_Hf_to_its_5_nearest_O_Å": [2.094, 2.098, 2.102], "mean_distance_from_Al_to_its_2_nearest_O_Å": [1.774, 1.777, 1.777]}, "(+1/0)_above_the_valence_band_eV": [5.059, 5.052, 5.047], "(0/-1)_above_the_valence_band_eV": [5.405, 5.373, 5.34]}}, "run_times": ["HSE06 relaxation and search for lower states of the perfect supercell, in the DFT code (160 atoms): 39 s on one H200.", "HSE06 relaxation and search for lower states, in the DFT code, 3 runs (160 atoms): 52 to 69 s each on one H100.", "HSE06 relaxations and searches for lower states under strain of the perfect supercell, in the DFT code, 5 runs (160 atoms): 63 to 134 s each on one H200.", "HSE06 relaxations and searches for lower states under strain of the perfect supercell, in the DFT code, 3 runs (160 atoms): 72 to 123 s each on one H100.", "HSE06 relaxations and searches for lower states under strain, in the DFT code, 3 runs (160 atoms): 257 to 307 s each on one H100.", "DD-r²SCAN relaxation and search for lower states of the perfect supercell, in the DFT code (160 atoms): 51 s on one H200.", "DD-r²SCAN relaxation and search for lower states, in the DFT code, 3 runs (160 atoms): 59 to 82 s each on one H100.", "r²SCAN relaxation and search for lower states of the perfect supercell, in the DFT code (160 atoms): 117 s on 16 vCPUs (AMD EPYC).", "r²SCAN relaxation and search for lower states, in the DFT code, 3 runs (160 atoms): 284 to 777 s each on 16 vCPUs (AMD EPYC 9755)."]}